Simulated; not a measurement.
{"formula": "Nb8Ir", "space_group": "I4/mmm", "property": "Bader charges", "method": {"name": "r²SCAN, with Bader's analysis of the density", "program": "our DFT code", "known_error": "In our tests on over 100 crystals, our DFT code's and VASP's mean charges of an element differed by 0.01 e in the median, and by about 0.3 e at most, in perchlorates, where our DFT code's match a calculation with all the electrons."}, "notes": ["Sites are numbered by element in the order of the structure's list, and are given only where an element's atoms differ by 0.05 e or more.", "A Bader charge is not an oxidation state: in a salt it's usually smaller, and in an alloy it also counts how the atoms share the space.", "Our own script averages the atoms' charges, and gives any maximum of the density on a bond between two like atoms of a non-metal or metalloid to those atoms.", "Electrons between the atoms, as in an electride, count as an atom's unless the density has a maximum there.", "The values leave out spin–orbit coupling."], "values": {"mean_charges_e": {"Nb": 0.22, "Ir": -1.74}, "charges_of_unlike_sites_e": {"Nb1": 0.34, "Nb2": 0.1}, "mean_basin_volumes_Å3": {"Nb": 16.9, "Ir": 22.2}}, "structure": {"cell": {"a": 9.764, "c": 3.299}, "sites": [["Nb", "8h", 0.3361, 0.3361, 0], ["Nb", "8i", 0.3302, 0, 0], ["Ir", "2a", 0, 0, 0]], "relaxed_in": "r²SCAN", "starting_structure": "a guess, made by putting other elements into a known structure and scaling its cell"}, "ground_state": {"method": "r²SCAN", "program": "our DFT code", "energy_above_hull_meV_per_atom": 15, "magnetic_order": "none"}, "run_times": {"this_property": ["Our DFT code, r²SCAN single point with Bader charges (9 atoms, 648 k-points): 23 s on 4 vCPUs (AMD EPYC)."]}}